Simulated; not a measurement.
{"material": "P4/nmm PrOI(001) on P2₁3 ZrOS(100)", "family": "junctions of semiconductors and insulators", "design": {"substrate": "ZrOS", "film": "PrOI", "fit": 1}, "method": "One abrupt interface between two stoichiometric slabs in vacuum, at 0 K, with the film strained to the substrate. Indices are on the axes of each space group's standard setting. Each crystal was relaxed beforehand in r²SCAN+rVV10 in VASP. The learned potential PET-MAD ranked its faces and endings, and with D3 chose the arrangement, and but for magnetic metals and some other magnets set the film's thinning and inner displacements and each slab's far face, which DFT holds as they are. r²SCAN+rVV10 in our DFT code (PAW, 480 eV, dipole correction) relaxed up to 6 Å on each side of the interface, and the same atoms of each slab alone, for up to three pairs of endings. The values are those of the pair with the highest work of separation less the cost of its two cuts, which is the potential's less what the bare slabs gain in DFT. Band edges are those of the unstrained bulk crystals in HSE06, plus any spin–orbit shift from r²SCAN in VASP, lined up by the atoms' potentials in each slab's middle, and followed to the interface along any field there.", "check_against_measurements": {"summary": "The valence offsets were compared with published measurements on 103 pairs, whatever face was measured, and the conduction offsets on 40, many of them derived from measured gaps. They were 0.91 and 0.93 eV off (root mean square). Half of the valence offsets were within 0.38 eV, but 19 missed by over 1 eV, and the worst by 3.9 eV. Sorted afterwards, those with a face that is said to be made neutral by a partly filled plane, or with a warning of a field, did no better than predicting no change, and those with a gap of over 6 eV were about 1.2 eV off. The work and the dipole are unchecked. About a fifth of the library was added after this comparison: most of its magnets, ordered alloys and semimetals, every crystal of over 24 atoms, and those with Pr, Nd or a noble gas.", "properties": {"valence offset": {"bar": "missed, with a mean error in a change of 0.92 eV, against a bar of 0.35 and 1.76 for predicting no change", "least_change_taken_as_resolved": "0.95 eV"}, "conduction offset": {"bar": "missed, with a mean error in a change of 0.70 eV, against a bar of 0.35 and 1.42 for predicting no change", "least_change_taken_as_resolved": "0.95 eV"}}}, "warnings": ["The 4f electrons of Pr are held in the core, as for a trivalent atom, by pslibrary's PAW files with an added f projector that was set by agreement with VASP.", "In real PrOI, 4f levels can lie inside this gap, which may then be narrower by over 1 eV, with a higher valence edge, and neither code has them.", "Nothing tests how far the two crystals would react in time, or whether this interface could be grown. Other faces, endings or oxygen contents can give very different values."], "substrate": {"formula": "ZrOS", "space_group": "P2_13", "lattice_lengths_A": [5.708, 5.708, 5.708], "face": "(100)", "cells_in_the_ending": 1, "outer_planes_before_relaxing": "Zr, OS at 0.5 Å, OS at 1.5 Å, Zr at 2.0 Å", "on_the_relaxed_bare_face": "each element's outermost atom lies at a depth of 0.0 Å for O, 0.1 Å for S and 0.2 Å for Zr", "hse06_gap_eV": 3.48, "r2scan_rvv10_gap_without_spin_orbit_coupling_eV": 2.82, "spin_orbit_coupling_included": true, "bare_ionisation_energy_eV": 5.62, "bare_electron_affinity_eV": 2.14}, "film": {"formula": "PrOI", "space_group": "P4/nmm", "lattice_lengths_A": [4.105, 4.105, 9.232], "face": "(001)", "cells_in_the_ending": 1, "outer_planes_before_relaxing": "I, Pr at 1.9 Å", "on_the_relaxed_bare_face": "each element's outermost atom lies at a depth of 0.0 Å for I, 1.9 Å for Pr and 3.1 Å for O", "note": "The lattice lengths are the unstrained crystal's, and the bare levels the strained film's.", "hse06_gap_eV": 4.32, "r2scan_rvv10_gap_without_spin_orbit_coupling_eV": 4.03, "spin_orbit_coupling_included": true, "bare_ionisation_energy_eV": 6.68, "bare_electron_affinity_eV": 2.36}, "fit": "2 cells of PrOI(001) on 1 of ZrOS(100), with [1-10] along [010], in 32.6 Å² and 66 atoms; the film is strained by −1.7% and −1.7% in the plane and +3.8% along its normal", "values": {"valence_offset_eV": -1.89, "conduction_offset_eV": -1.05, "work_of_separation_J_per_m2": 0.49, "shortest_distance_across_A": 3.06, "interface_dipole_eV": -0.82, "alignment": "staggered (type II), with the lower conduction edge in PrOI and the higher valence edge in ZrOS"}, "standard_errors": {}, "definitions": {"valence_offset_eV": "The film's valence edge less the substrate's.", "conduction_offset_eV": "The film's conduction edge less the substrate's.", "work_of_separation_J_per_m2": "The energy to part the interface into two relaxed slabs, with the film still strained.", "shortest_distance_across_A": "The shortest distance between an atom of the substrate and one of the film.", "interface_dipole_eV": "How far joining raises the film's levels against the substrate's, from where a common vacuum level puts them."}, "search": ["the learned potential PET-MAD, with D3's dispersion, relaxed 30 placings of 3 pairs of endings, and has a work of separation of 0.60 J/m² for this one", "ZrOS ends, before relaxing and in one cell of its face, in Zr, OS at 0.5 Å, OS at 1.5 Å, Zr at 2.0 Å", "PrOI ends, before relaxing and in one cell of its face, in I, Pr at 1.9 Å", "the potential has no spin, and was given La in place of Pr"], "other_endings": ["in the same DFT with ZrOS ending in OS, Zr at 0.5 Å, Zr at 1.4 Å, OS at 1.9 Å, which ranks 0.03 J/m² behind: valence offset −0.53 eV, conduction offset +0.31 eV, dipole −0.75 eV and work of separation 0.34 J/m², with a bare ionisation energy of 6.90 eV for ZrOS and I–O nearest across (its joined cell's furthest atom, of Zr, moved 0.45 Å)", "in the same DFT with ZrOS ending in S, O at 1.0 Å, Zr at 1.5 Å, Zr at 2.3 Å, which ranks 0.15 J/m² behind: valence offset +0.95 eV, conduction offset +1.79 eV, dipole −0.09 eV and work of separation 0.21 J/m², with a bare ionisation energy of 7.72 eV for ZrOS and I–O nearest across (its joined cell's furthest atom, of S, moved 0.35 Å)"], "bonding": "shortest distance across 3.06 Å (I–Zr, the film's atom first); contacts within 1.17 times their covalent radii and 0.7 Å of both atoms' shortest: I–Zr 3.1 per nm² at 3.06 Å", "structure": {"cell_A": [[5.708, 0.0, 0.0], [0.0, 5.708, 0.0], [0.0, 0.0, 50.4]], "symbols": "Zr O S S O Zr Zr O S S O Zr Zr O S S O Zr Zr O S S O Zr Zr O S S O Zr Zr O S S O Zr Zr O S S O Zr I Pr O O Pr I I Pr O O Pr I I Pr O O Pr I I Pr O O Pr I", "substrate_atoms": 42, "positions_from_the_learned_potential_A": [[4.85, 1.41, 6.73], [0.84, 0.58, 6.57], [3.43, 5.13, 6.66], [0.43, 3.29, 7.67], [3.29, 2.33, 7.72], [1.88, 0.96, 8.2], [3.89, 3.85, 8.98], [2.34, 5.13, 9.5], [5.21, 0.5, 9.43], [2.39, 2.36, 10.52], [5.17, 3.42, 10.57], [1.05, 4.66, 11.04], [4.69, 1.83, 11.83], [0.54, 0.54, 12.31], [3.33, 5.24, 12.38], [0.47, 3.33, 13.33], [3.39, 2.31, 13.39], [1.83, 1.02, 13.88], [3.88, 3.88, 14.68], [2.31, 5.17, 15.17], [5.24, 0.47, 15.23], [2.38, 2.38, 16.18], [5.17, 3.39, 16.25], [1.02, 4.69, 16.73], [4.69, 1.83, 17.54], [0.54, 0.54, 18.02], [3.33, 5.24, 18.09], [0.47, 3.33, 19.03], [3.39, 2.31, 19.1], [1.83, 1.02, 19.58], [3.89, 3.89, 20.4], [2.31, 5.15, 20.85], [5.25, 0.48, 20.91], [2.37, 2.37, 21.92], [5.19, 3.42, 21.94], [1.04, 4.71, 22.45], [4.69, 1.88, 23.25], [0.43, 0.52, 23.73], [3.27, 5.26, 23.78], [0.58, 3.39, 24.74], [3.6, 2.26, 24.87], [1.94, 1.32, 24.87], [1.19, 3.6, 43.83], [4.04, 3.61, 41.88], [2.61, 5.03, 40.64], [2.61, 2.18, 40.64], [1.18, 3.6, 39.4], [4.04, 3.6, 37.48], [1.19, 3.6, 34.13], [4.04, 3.61, 32.22], [2.61, 5.04, 30.96], [2.61, 2.17, 30.97], [1.19, 3.6, 29.74], [4.04, 3.62, 27.82], [4.04, 0.75, 43.83], [1.19, 0.75, 41.88], [5.47, 2.18, 40.64], [5.47, 5.03, 40.64], [4.04, 0.75, 39.4], [1.18, 0.75, 37.48], [4.04, 0.75, 34.13], [1.19, 0.75, 32.22], [5.47, 2.17, 30.96], [5.47, 5.04, 30.96], [4.04, 0.75, 29.74], [1.19, 0.71, 27.74]], "relaxed_positions_A": [[4.85, 1.41, 6.73], [0.84, 0.58, 6.57], [3.43, 5.13, 6.66], [0.43, 3.29, 7.67], [3.29, 2.33, 7.72], [1.88, 0.96, 8.2], [3.89, 3.85, 8.98], [2.34, 5.13, 9.5], [5.21, 0.5, 9.43], [2.39, 2.36, 10.52], [5.17, 3.42, 10.57], [1.05, 4.66, 11.04], [4.69, 1.83, 11.83], [0.54, 0.54, 12.31], [3.33, 5.24, 12.38], [0.47, 3.33, 13.33], [3.39, 2.31, 13.39], [1.83, 1.02, 13.88], [3.88, 3.88, 14.68], [2.31, 5.17, 15.17], [5.24, 0.47, 15.23], [2.38, 2.38, 16.18], [5.17, 3.39, 16.25], [1.02, 4.69, 16.73], [4.69, 1.83, 17.54], [0.54, 0.54, 18.02], [3.33, 5.24, 18.09], [0.47, 3.33, 19.03], [3.39, 2.31, 19.1], [1.83, 1.02, 19.58], [3.9, 3.89, 20.39], [2.32, 5.15, 20.84], [5.24, 0.48, 20.9], [2.37, 2.36, 21.95], [5.19, 3.42, 21.94], [1.04, 4.7, 22.44], [4.71, 1.88, 23.24], [0.45, 0.52, 23.69], [3.28, 5.24, 23.78], [0.59, 3.4, 24.77], [3.63, 2.27, 24.86], [1.97, 1.35, 24.79], [1.16, 3.63, 43.65], [4.02, 3.64, 41.69], [2.59, 5.06, 40.45], [2.59, 2.21, 40.45], [1.16, 3.63, 39.21], [4.02, 3.63, 37.29], [1.16, 3.63, 33.95], [4.02, 3.63, 32.03], [2.58, 5.07, 30.82], [2.58, 2.2, 30.82], [1.16, 3.63, 29.61], [4.01, 3.66, 27.75], [4.02, 0.78, 43.65], [1.17, 0.78, 41.69], [5.44, 2.21, 40.45], [5.45, 5.06, 40.45], [4.02, 0.78, 39.21], [1.16, 0.78, 37.29], [4.02, 0.78, 33.95], [1.16, 0.78, 32.03], [5.45, 2.2, 30.82], [5.45, 5.07, 30.82], [4.01, 0.78, 29.61], [1.16, 0.76, 27.68]], "largest_force_eV_per_A": 0.043}, "run_times": ["structure search with the learned potential PET-MAD and D3 (66 atoms): 171 s on 16 vCPUs (AMD EPYC).", "r²SCAN+rVV10 potentials and edges of a bulk crystal in our DFT code, 2 runs (6 to 12 atoms): 5 to 8 s each on 16 vCPUs (AMD EPYC, Intel Xeon).", "HSE06 band edges of a bulk crystal in our DFT code (12 atoms): 12 s on 16 vCPUs (AMD EPYC).", "HSE06 band edges of a bulk crystal in our DFT code (6 atoms): 26 s on 16 vCPUs (AMD EPYC).", "r²SCAN+rVV10 relaxation of a slab in our DFT code, 7 runs (24 to 66 atoms): 49 to 432 s each on 16 vCPUs (Intel Xeon).", "r²SCAN+rVV10 single point of a slab in our DFT code, 7 runs (24 to 66 atoms): 23 to 92 s each on 16 vCPUs (Intel Xeon)."]}